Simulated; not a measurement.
{"formula": "P2Se7", "space_group": "P2_1/c", "property": "orbital make-up of the electronic states", "method": {"name": "r²SCAN+rVV10, with Löwdin's projections of the states", "program": "our DFT code", "known_error": "In our tests on 61 crystals, our DFT code and VASP agreed within 0.05 eV on a centre and 1 point on a share nine times in ten, but another choice of orbitals often changes a share by 10 to 60% of itself, and typically moves a centre by 0.1 eV, or by 0.3 for an early metal's d and 0.7 for a metal's p."}, "notes": ["Our DFT code projects the states on free atoms' orbitals, made orthogonal by Löwdin's method, and our own script averages over energy, so counts and shares are approximate.", "A shell's centre is the mean energy of the middle 80% of its filled states, over all its element's atoms, and its marks are the means around their 10% and 90% points. Its count includes its share of the bonds, so a formally empty shell has one too.", "Energies are from the valence-band top, and states are counted down to −17 eV. A shell may have gaps between its marks, so its centre is a mean and needn't be a level. Weight in a distant band can pull a mark far out, and the centre too.", "The shares of the highest filled and the lowest empty state are means over any states that are degenerate with them. Those within 0.3 eV can differ, since a flatter band nearby can outweigh that state.", "The rest of the states lies in shells that aren't named, such as most elements' outer s, or in no orbital, as between the atoms.", "These states are calculated without spin–orbit coupling, which would split Se 4p.", "The remaining notes are on the crystal's structure and ground state.", "The gap in r²SCAN+rVV10 is typically 20 to 30% too narrow, by our tests."], "values": {"filled_shells": {"P 3p": {"electrons_per_atom": 3.0, "centre_eV": null, "lower_mark_eV": null, "upper_mark_eV": -2.8}, "Se 4p": {"electrons_per_atom": 4.2, "centre_eV": -2.72, "lower_mark_eV": -7.0, "upper_mark_eV": -0.6}}, "shares_within_0.3_eV_of_the_valence_band_top_percent": {"Se 4p": 95, "P 3p": 1, "the rest": 4}, "shares_within_0.3_eV_of_the_conduction_band_bottom_percent": {"Se 4p": 67, "P 3p": 10, "the rest": 23}, "shares_of_the_highest_filled_state_percent": {"Se 4p": 95, "P 3p": 1, "the rest": 5}, "shares_of_the_lowest_empty_state_percent": {"Se 4p": 69, "P 3p": 9, "the rest": 22}}, "structure": {"cell": {"a": 6.692, "b": 11.226, "c": 13.458, "beta": 93.09}, "sites": [["P", "4e", 0.0255, 0.1787, 0.1015], ["P", "4e", 0.3535, 0.7087, 0.8182], ["Se", "4e", 0.0276, 0.643, 0.8203], ["Se", "4e", 0.0931, 0.2102, 0.9414], ["Se", "4e", 0.15, 0.6488, 0.1059], ["Se", "4e", 0.2478, 0.0598, 0.1578], ["Se", "4e", 0.2964, 0.612, 0.3937], ["Se", "4e", 0.4312, 0.7414, 0.6595], ["Se", "4e", 0.4278, 0.0968, 0.6136]], "relaxed_in": "r²SCAN+rVV10", "starting_structure": "a guess, made by putting other elements into another crystal's structure, and relaxing or resizing it with learned potentials"}, "ground_state": {"method": "r²SCAN+rVV10", "program": "our DFT code", "energy_above_hull_meV_per_atom": 2, "magnetic_order": "none"}, "notes_on_the_results": {"notes": ["Part of P 3p lies far down, among the s bands, which pull its lower mark down to −13.6 eV, and can pull its centre too, which comes out at −6.36 eV, so neither is given as a value."]}, "run_times": {"this_property": ["Our DFT code, r²SCAN+rVV10 single point with density of states (36 atoms, 36 k-points, 225-point k-mesh for the density of states): 1.9 min on 16 vCPUs (AMD EPYC)."]}}